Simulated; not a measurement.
{"formula": "TlScW2O8", "space_group": "C2/c", "property": "Bader charges", "method": {"name": "r²SCAN, with Bader's analysis of the density", "program": "our DFT code", "known_error": "In our tests on over 100 crystals, our DFT code's and VASP's mean charges of an element differed by 0.01 e in the median, and by about 0.3 e at most, in perchlorates, where our DFT code's match a calculation with all the electrons."}, "notes": ["Sites are numbered by element in the order of the structure's list, and are given only where an element's atoms differ by 0.05 e or more.", "A Bader charge is not an oxidation state: in a salt it's usually smaller, and in an alloy it also counts how the atoms share the space.", "Our own script averages the atoms' charges, and gives any maximum of the density on a bond between two like atoms of a non-metal or metalloid to those atoms.", "The values leave out spin–orbit coupling.", "The remaining notes are on the crystal's structure and ground state.", "The gap in r²SCAN is typically 20 to 30% too narrow, by our tests."], "structure": {"cell": {"a": 10.759, "b": 10.085, "c": 7.389, "beta": 130.86}, "sites": [["Tl", "4e", 0, 0.2035, 0.25], ["Sc", "4e", 0, 0.777, 0.25], ["W", "8f", 0.198, 0.4988, 0.7251], ["O", "8f", 0.0135, 0.3864, 0.9527], ["O", "8f", 0.137, 0.0982, 0.7062], ["O", "8f", 0.1887, 0.4272, 0.4393], ["O", "8f", 0.1989, 0.151, 0.1074]], "relaxed_in": "r²SCAN", "starting_structure": "a guess, made by putting other elements into another crystal's structure, and relaxing or resizing it with learned potentials"}, "values": {"mean_charges_e": {"Tl": 0.86, "Sc": 2.19, "W": 3.09, "O": -1.15}, "charges_of_unlike_sites_e": {"O1": -1.26, "O2": -1.11, "O3": -1.13, "O4": -1.12}, "mean_basin_volumes_Å3": {"Tl": 23.6, "Sc": 8.8, "W": 9.0, "O": 12.7}}, "ground_state": {"method": "r²SCAN", "program": "our DFT code", "energy_above_hull_meV_per_atom": 0, "magnetic_order": "none"}, "run_times": {"this_property": ["Our DFT code, r²SCAN single point with Bader charges (24 atoms, 5×5×5 k-mesh): 19 s on 16 vCPUs (Intel Xeon)."]}}